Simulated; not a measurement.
{"material": "P2₁2₁2₁ BaGeO₃(001) on P-3m1 SrMg₂Sb₂(10-11)", "family": "junctions of semiconductors and insulators", "design": {"substrate": "SrMg2Sb2", "film": "BaGeO3", "fit": 1}, "method": "One abrupt interface between two stoichiometric slabs in vacuum, at 0 K, with the film strained to the substrate. Indices are on the axes of each space group's standard setting. Each crystal was relaxed beforehand in r²SCAN+rVV10 in VASP. The learned potential PET-MAD ranked its faces and endings, and with D3 chose the arrangement, and but for magnetic metals and some other magnets set the film's thinning and inner displacements and each slab's far face, which DFT holds as they are. r²SCAN+rVV10 in our DFT code (PAW, 480 eV, dipole correction) relaxed up to 6 Å on each side of the interface, and the same atoms of each slab alone, for up to three pairs of endings. The values are those of the pair with the highest work of separation less the cost of its two cuts, which is the potential's less what the bare slabs gain in DFT. Band edges are those of the unstrained bulk crystals in HSE06, plus any spin–orbit shift from r²SCAN in VASP, lined up by the atoms' potentials in each slab's middle, and followed to the interface along any field there.", "check_against_measurements": {"summary": "The valence offsets were compared with published measurements on 103 pairs, whatever face was measured, and the conduction offsets on 40, many of them derived from measured gaps. They were 0.91 and 0.93 eV off (root mean square). Half of the valence offsets were within 0.38 eV, but 19 missed by over 1 eV, and the worst by 3.9 eV. Sorted afterwards, those with a face that is said to be made neutral by a partly filled plane, or with a warning of a field, did no better than predicting no change, and those with a gap of over 6 eV were about 1.2 eV off. The work and the dipole are unchecked. About a fifth of the library was added after this comparison: most of its magnets, ordered alloys and semimetals, every crystal of over 24 atoms, and those with Pr, Nd or a noble gas.", "properties": {"valence offset": {"bar": "missed, with a mean error in a change of 0.92 eV, against a bar of 0.35 and 1.76 for predicting no change", "least_change_taken_as_resolved": "0.95 eV"}, "conduction offset": {"bar": "missed, with a mean error in a change of 0.70 eV, against a bar of 0.35 and 1.42 for predicting no change", "least_change_taken_as_resolved": "0.95 eV"}}}, "warnings": ["Nothing tests how far the two crystals would react in time, or whether this interface could be grown. Other faces, endings or oxygen contents can give very different values."], "substrate": {"formula": "SrMg2Sb2", "space_group": "P-3m1", "lattice_lengths_A": [4.714, 4.714, 7.824], "face": "(10-11)", "cells_in_the_ending": 1, "outer_planes_before_relaxing": "Mg, SrSb at 0.9 Å, Sb at 1.3 Å, Mg at 2.1 Å", "on_the_relaxed_bare_face": "each element's outermost atom lies at a depth of 0.0 Å for Mg, 0.3 Å for Sb and 0.7 Å for Sr", "hse06_gap_eV": 1.29, "r2scan_rvv10_gap_without_spin_orbit_coupling_eV": 1.3, "spin_orbit_coupling_included": true, "bare_ionisation_energy_eV": 3.9, "bare_electron_affinity_eV": 2.6}, "film": {"formula": "BaGeO3", "space_group": "P2_12_12_1", "lattice_lengths_A": [4.594, 5.7, 12.793], "face": "(001)", "cells_in_the_ending": 1, "outer_planes_before_relaxing": "O, Ba at 0.5 Å, GeO at 1.2 Å, O at 1.6 Å", "on_the_relaxed_bare_face": "each element's outermost atom lies at a depth of 0.0 Å for O, 0.4 Å for Ba and 1.0 Å for Ge", "note": "The lattice lengths are the unstrained crystal's, and the bare levels the strained film's.", "hse06_gap_eV": 5.51, "r2scan_rvv10_gap_without_spin_orbit_coupling_eV": 4.32, "spin_orbit_coupling_included": true, "bare_ionisation_energy_eV": 6.67, "bare_electron_affinity_eV": 1.17}, "fit": "3 cells of BaGeO₃(001) on 2 of SrMg₂Sb₂(10-11), with [100] along [1-210], in 83.2 Å² and 160 atoms; the film is strained by +3.2% and +2.6% in the plane and −1.8% along its normal", "values": {"valence_offset_eV": -4.54, "conduction_offset_eV": -0.33, "work_of_separation_J_per_m2": 0.7, "shortest_distance_across_A": 2.01, "interface_dipole_eV": -1.76, "alignment": "staggered (type II), with the lower conduction edge in BaGeO₃ and the higher valence edge in SrMg₂Sb₂"}, "standard_errors": {}, "definitions": {"valence_offset_eV": "The film's valence edge less the substrate's.", "conduction_offset_eV": "The film's conduction edge less the substrate's.", "work_of_separation_J_per_m2": "The energy to part the interface into two relaxed slabs, with the film still strained.", "shortest_distance_across_A": "The shortest distance between an atom of the substrate and one of the film.", "interface_dipole_eV": "How far joining raises the film's levels against the substrate's, from where a common vacuum level puts them."}, "search": ["the learned potential PET-MAD, with D3's dispersion, relaxed 32 placings, and has a work of separation of 0.82 J/m² for this one", "SrMg₂Sb₂ ends, before relaxing and in one cell of its face, in Mg, SrSb at 0.9 Å, Sb at 1.3 Å, Mg at 2.1 Å", "BaGeO₃ ends, before relaxing and in one cell of its face, in O, Ba at 0.5 Å, GeO at 1.2 Å, O at 1.6 Å", "BaGeO₃ is chiral, and the search may have laid it in either hand"], "other_endings": [], "bonding": "shortest distance across 2.01 Å (O–Mg, the film's atom first); contacts within 1.17 times their covalent radii and 0.7 Å of both atoms' shortest: O–Mg 2.4 per nm² at 2.01 Å, O–Sr 2.4 per nm² at 2.54–3.00 Å, Ba–Sb 4.8 per nm² at 3.45–3.94 Å", "structure": {"cell_A": [[4.714, 0.0, 0.0], [0.0, 17.65, 0.0], [0.0, 0.0, 56.0]], "symbols": "Mg Sb Sr Sb Mg Mg Sb Sr Sb Mg Mg Sb Sr Sb Mg Mg Sb Sr Sb Mg Mg Sb Sr Sb Mg Mg Sb Sr Sb Mg Mg Sb Sr Sb Mg Mg Sb Sr Sb Mg Mg Sb Sr Sb Mg Mg Sb Sr Sb Mg Mg Sb Sr Sb Mg Mg Sb Sr Sb Mg Mg Sb Sr Sb Mg Mg Sb Sr Sb Mg O Ba O Ge O O Ge O Ba O O Ba O Ge O O Ge O Ba O O Ba O Ge O O Ge O Ba O O Ba O Ge O O Ge O Ba O O Ba O Ge O O Ge O Ba O O Ba O Ge O O Ge O Ba O O Ba O Ge O O Ge O Ba O O Ba O Ge O O Ge O Ba O O Ba O Ge O O Ge O Ba O", "substrate_atoms": 70, "positions_from_the_learned_potential_A": [[4.71, 2.51, 7.07], [2.36, 3.94, 7.43], [4.71, 6.35, 7.79], [2.36, 8.71, 7.95], [2.36, 1.26, 8.83], [2.36, 4.35, 10.28], [4.71, 5.8, 11.07], [2.36, 8.23, 11.34], [2.36, 1.8, 11.63], [0.0, 3.22, 12.42], [4.71, 6.26, 13.91], [2.36, 7.68, 14.7], [2.36, 1.27, 14.97], [4.71, 3.69, 15.25], [2.36, 5.11, 16.04], [2.36, 8.15, 17.52], [2.36, 0.75, 18.32], [4.71, 3.16, 18.59], [2.36, 5.58, 18.87], [0.0, 7.0, 19.66], [2.36, 1.21, 21.14], [0.0, 2.63, 21.94], [2.36, 5.05, 22.21], [4.71, 7.46, 22.49], [0.0, 0.06, 23.28], [4.71, 3.1, 24.76], [2.36, 4.52, 25.55], [0.03, 6.94, 25.78], [4.63, 0.53, 26.17], [2.25, 1.98, 27.02], [2.31, 5.08, 28.32], [0.08, 6.58, 29.02], [4.27, 17.58, 29.81], [2.05, 2.58, 29.82], [4.32, 4.26, 30.49], [2.36, 11.34, 7.07], [4.71, 12.77, 7.43], [2.36, 15.18, 7.79], [4.71, 17.54, 7.95], [0.0, 10.08, 8.83], [0.0, 13.17, 10.28], [2.36, 14.63, 11.07], [4.71, 17.05, 11.34], [4.71, 10.62, 11.63], [2.36, 12.05, 12.42], [2.36, 15.08, 13.91], [0.0, 16.51, 14.7], [4.71, 10.1, 14.97], [2.36, 12.51, 15.25], [0.0, 13.94, 16.04], [4.71, 16.97, 17.52], [0.0, 9.57, 18.32], [2.36, 11.99, 18.59], [4.71, 14.4, 18.87], [2.36, 15.82, 19.66], [4.71, 10.03, 21.14], [2.36, 11.46, 21.94], [4.71, 13.87, 22.21], [2.36, 16.29, 22.49], [2.36, 8.89, 23.28], [2.36, 11.92, 24.76], [0.0, 13.35, 25.55], [2.32, 15.74, 26.0], [2.42, 9.33, 26.03], [0.07, 10.75, 26.81], [0.03, 13.75, 28.4], [2.3, 15.04, 29.41], [2.59, 8.84, 29.44], [0.28, 11.09, 29.56], [2.66, 12.33, 30.29], [0.82, 15.42, 48.93], [3.07, 2.18, 48.58], [0.8, 0.79, 48.14], [0.5, 16.75, 47.91], [3.41, 16.72, 47.59], [1.06, 16.38, 46.21], [2.83, 16.2, 45.98], [3.12, 2.71, 45.88], [0.69, 1.38, 45.21], [3.23, 17.29, 44.7], [0.91, 2.57, 42.88], [3.41, 16.11, 42.39], [0.96, 17.43, 41.79], [1.27, 1.47, 41.61], [3.05, 1.59, 41.32], [0.7, 1.99, 39.98], [3.62, 2.1, 39.69], [3.32, 15.56, 39.52], [1.05, 16.88, 38.91], [3.26, 1.0, 38.42], [0.92, 15.71, 36.48], [3.19, 2.39, 36.3], [0.93, 1.01, 35.72], [0.61, 17.0, 35.38], [3.55, 16.98, 35.05], [1.21, 16.68, 33.69], [2.99, 16.46, 33.41], [3.26, 2.78, 33.62], [0.84, 1.67, 32.98], [3.53, 17.53, 32.17], [0.82, 9.53, 48.93], [3.07, 13.95, 48.58], [0.8, 12.56, 48.14], [0.5, 10.87, 47.91], [3.41, 10.84, 47.59], [1.06, 10.49, 46.21], [2.83, 10.31, 45.98], [3.12, 14.48, 45.88], [0.69, 13.15, 45.21], [3.23, 11.41, 44.7], [0.91, 14.34, 42.88], [3.41, 10.23, 42.39], [0.96, 11.54, 41.79], [1.27, 13.23, 41.61], [3.05, 13.35, 41.32], [0.7, 13.75, 39.98], [3.62, 13.87, 39.69], [3.32, 9.68, 39.52], [1.05, 11.0, 38.91], [3.26, 12.77, 38.42], [0.75, 9.95, 36.45], [3.08, 14.06, 36.11], [0.63, 12.61, 35.12], [0.38, 10.89, 35.05], [3.38, 10.46, 34.64], [0.98, 10.19, 33.5], [2.68, 10.42, 32.98], [3.15, 14.73, 33.41], [0.63, 13.65, 32.61], [2.86, 11.98, 32.24], [0.82, 3.65, 48.93], [3.07, 8.07, 48.58], [0.8, 6.67, 48.14], [0.5, 4.98, 47.91], [3.41, 4.95, 47.59], [1.06, 4.61, 46.21], [2.83, 4.43, 45.98], [3.12, 8.6, 45.88], [0.69, 7.27, 45.21], [3.23, 5.52, 44.7], [0.91, 8.46, 42.88], [3.41, 4.34, 42.39], [0.96, 5.66, 41.79], [1.27, 7.35, 41.61], [3.05, 7.47, 41.32], [0.7, 7.87, 39.98], [3.62, 7.99, 39.69], [3.32, 3.8, 39.52], [1.05, 5.11, 38.91], [3.26, 6.88, 38.42], [0.97, 4.2, 36.47], [3.06, 8.2, 36.22], [0.88, 7.04, 35.28], [0.62, 5.33, 35.23], [3.55, 5.29, 34.95], [1.23, 4.74, 33.62], [2.99, 4.48, 33.44], [2.94, 8.93, 32.1], [0.46, 7.52, 32.5], [3.6, 5.29, 32.05]], "relaxed_positions_A": [[4.71, 2.51, 7.07], [2.36, 3.94, 7.43], [4.71, 6.35, 7.79], [2.36, 8.71, 7.95], [2.36, 1.26, 8.83], [2.36, 4.35, 10.28], [4.71, 5.8, 11.07], [2.36, 8.23, 11.34], [2.36, 1.8, 11.63], [0.0, 3.22, 12.42], [4.71, 6.26, 13.91], [2.36, 7.68, 14.7], [2.36, 1.27, 14.97], [4.71, 3.69, 15.25], [2.36, 5.11, 16.04], [2.36, 8.15, 17.52], [2.36, 0.75, 18.32], [4.71, 3.16, 18.59], [2.36, 5.58, 18.87], [0.0, 7.0, 19.66], [2.36, 1.21, 21.14], [0.0, 2.63, 21.94], [2.36, 5.05, 22.21], [4.71, 7.46, 22.49], [0.0, 0.06, 23.28], [4.71, 3.1, 24.76], [2.36, 4.52, 25.55], [0.03, 6.94, 25.75], [4.62, 0.53, 26.21], [2.24, 1.99, 26.99], [2.32, 5.1, 28.29], [0.08, 6.57, 29.04], [4.23, 17.63, 29.75], [2.0, 2.62, 29.82], [4.29, 4.26, 30.5], [2.36, 11.34, 7.07], [4.71, 12.77, 7.43], [2.36, 15.18, 7.79], [4.71, 17.54, 7.95], [0.0, 10.08, 8.83], [0.0, 13.17, 10.28], [2.36, 14.63, 11.07], [4.71, 17.05, 11.34], [4.71, 10.62, 11.63], [2.36, 12.05, 12.42], [2.36, 15.08, 13.91], [0.0, 16.51, 14.7], [4.71, 10.1, 14.97], [2.36, 12.51, 15.25], [0.0, 13.94, 16.04], [4.71, 16.97, 17.52], [0.0, 9.57, 18.32], [2.36, 11.99, 18.59], [4.71, 14.4, 18.87], [2.36, 15.82, 19.66], [4.71, 10.03, 21.14], [2.36, 11.46, 21.94], [4.71, 13.87, 22.21], [2.36, 16.29, 22.49], [2.36, 8.89, 23.28], [2.36, 11.92, 24.76], [0.0, 13.35, 25.55], [2.32, 15.76, 25.94], [2.42, 9.35, 26.05], [0.08, 10.76, 26.81], [0.03, 13.76, 28.39], [2.3, 15.03, 29.47], [2.57, 8.84, 29.31], [0.28, 11.08, 29.62], [2.67, 12.31, 30.32], [0.84, 15.41, 48.9], [3.09, 2.18, 48.55], [0.82, 0.79, 48.11], [0.52, 16.75, 47.88], [3.44, 16.72, 47.57], [1.08, 16.37, 46.18], [2.85, 16.19, 45.95], [3.14, 2.71, 45.85], [0.71, 1.38, 45.18], [3.25, 17.29, 44.68], [0.93, 2.57, 42.86], [3.43, 16.11, 42.37], [0.99, 17.42, 41.76], [1.29, 1.46, 41.59], [3.08, 1.58, 41.3], [0.72, 1.98, 39.96], [3.65, 2.1, 39.67], [3.34, 15.56, 39.49], [1.07, 16.88, 38.89], [3.29, 1.0, 38.4], [0.92, 15.71, 36.51], [3.22, 2.36, 36.23], [0.95, 1.0, 35.78], [0.61, 17.0, 35.39], [3.56, 17.0, 35.05], [1.23, 16.67, 33.72], [3.01, 16.46, 33.41], [3.3, 2.77, 33.62], [0.89, 1.64, 32.94], [3.54, 17.55, 32.19], [0.84, 9.53, 48.9], [3.09, 13.95, 48.55], [0.82, 12.55, 48.11], [0.52, 10.86, 47.88], [3.44, 10.83, 47.57], [1.08, 10.49, 46.18], [2.85, 10.31, 45.95], [3.14, 14.47, 45.85], [0.71, 13.15, 45.18], [3.25, 11.4, 44.68], [0.93, 14.34, 42.86], [3.43, 10.22, 42.37], [0.99, 11.54, 41.76], [1.29, 13.23, 41.59], [3.08, 13.35, 41.3], [0.72, 13.75, 39.96], [3.65, 13.87, 39.67], [3.34, 9.68, 39.49], [1.07, 10.99, 38.89], [3.29, 12.76, 38.4], [0.75, 9.95, 36.5], [3.04, 14.01, 36.03], [0.66, 12.64, 35.2], [0.4, 10.92, 35.11], [3.37, 10.56, 34.73], [0.99, 10.22, 33.57], [2.7, 10.44, 33.05], [3.17, 14.74, 33.44], [0.63, 13.65, 32.59], [2.86, 12.0, 32.3], [0.84, 3.65, 48.9], [3.09, 8.06, 48.55], [0.82, 6.67, 48.11], [0.52, 4.98, 47.88], [3.44, 4.95, 47.57], [1.08, 4.61, 46.18], [2.85, 4.42, 45.95], [3.14, 8.59, 45.85], [0.71, 7.26, 45.18], [3.25, 5.52, 44.68], [0.93, 8.45, 42.86], [3.43, 4.34, 42.37], [0.99, 5.66, 41.76], [1.29, 7.35, 41.59], [3.08, 7.47, 41.3], [0.72, 7.87, 39.96], [3.65, 7.98, 39.67], [3.34, 3.79, 39.49], [1.07, 5.11, 38.89], [3.29, 6.88, 38.4], [0.97, 4.17, 36.5], [3.1, 8.18, 36.12], [0.89, 7.01, 35.35], [0.63, 5.3, 35.24], [3.56, 5.25, 34.97], [1.25, 4.72, 33.65], [3.01, 4.47, 33.44], [2.97, 8.9, 32.29], [0.51, 7.54, 32.46], [3.62, 5.31, 32.08]], "largest_force_eV_per_A": 0.057}, "notes_on_the_results": {"warnings": ["In the slab of BaGeO₃, the elements' potentials have shifted from the bulk's by amounts that differ by 0.36 eV, and their mean places its edges."]}, "run_times": ["structure search with the learned potential PET-MAD and D3 (160 atoms): 336 s on 16 vCPUs (Intel Xeon).", "r²SCAN+rVV10 potentials and edges of a bulk crystal in our DFT code, 2 runs (5 to 20 atoms): 6 to 19 s each on 16 vCPUs (AMD EPYC).", "HSE06 band edges of a bulk crystal in our DFT code (5 atoms): 12 s on 16 vCPUs (AMD EPYC).", "HSE06 band edges of a bulk crystal in our DFT code (20 atoms): 12 s on 60 vCPUs (AMD EPYC).", "r²SCAN+rVV10 relaxation of a slab in our DFT code, 3 runs (70 to 160 atoms): 98 to 2,118 s each on 16 vCPUs (Intel Xeon).", "r²SCAN+rVV10 single point of a slab in our DFT code, 3 runs (70 to 160 atoms): 103 to 860 s each on 16 vCPUs (Intel Xeon)."]}